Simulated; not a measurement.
{"title": "Ni dissolved in Ta₅N₆", "series": ["Guests in Ta₅N₆, between the sites", "Guests in Ta₅N₆, on the N site", "Guests in Ta₅N₆, on the Ta site", "Ni in conducting nitrides, between the sites", "Ni in conducting nitrides, on a metal's site", "Ni in conducting nitrides, on a non-metal's site"], "method": "Plane-wave PAW DFT in our DFT code, in a neutral periodic cell of the ideal crystal, of fixed size, at 0 K, with no zero-point energy or spin–orbit coupling. The learned potentials PET-MAD-S 1.6 and PET-OMat-S 1.0 proposed starting structures, and give none of the values. r²SCAN relaxed them with quicker settings: a 2×2×1 k-mesh, a smearing of 0.2 eV, coarser grids, larger cores for a host's late metals, and plane waves that fade out around 390 eV. r²SCAN's energies are single points at those structures, on a 7×7×3 mesh (interpolated from a coarser one) with that cutoff at 510 eV and a search for lower electronic and magnetic states, and are extrapolated from a smearing of 0.1 eV to none. PBEsol, RPBE and optB86b-vdW gave single points on the coarse mesh, with spin only where r²SCAN has moments and with those structures stretched to each one's own lattice, and take r²SCAN's correction for the mesh. Tantalum has 13 valence electrons.", "definitions": "A solution energy is that of putting one guest atom in the crystal, and is positive where that costs energy. The guest comes from face-centred cubic Ni, whose atoms' moments, in μB, are 0.7 in r²SCAN, 0.6 in PBEsol, 0.7 in RPBE and 0.6 in optB86b-vdW. A removed host atom joins its own pure element (body-centred cubic Ta; N₂ gas), so energies for different sites aren't for one equilibrium. A relaxation volume is by how much the defect would swell the crystal at a fixed shape (which the bulk modulus also assumes), from the cell's pressure. The strain energy is roughly what that swelling would take off the solution energy, and hasn't been taken off.", "known_errors": "These solution energies haven't been checked against measurements. In tests, a final mesh 1.6 times as dense moved 9 solution energies by 0.03 eV on average (0.9% of their size, and 0.06 eV at most). Cells of twice the size moved 15 solution energies by 0.05 eV on average (1.4% of their size, and 0.19 eV at most). VASP in our DFT code's place moved 9 solution energies by 0.01 eV on average (0.3% of their size, and 0.03 eV at most).", "host": {"name": "Ta₅N₆", "structure": "Nb₅N₆ type, with ordered metal vacancies", "space_group": "P6_3/mcm (193)", "r²SCAN lattice constants, Å": [5.186, 5.186, 10.42], "r²SCAN bulk modulus, GPa": 306, "supercell": "176 sites, at least 10.37 Å from their images", "formation energy, eV per atom": {"r²SCAN": -1.3, "PBEsol": -1.31, "RPBE": -0.93, "optB86b-vdW": -1.3}, "r²SCAN mean Bader charges, e": {"Ta": 2.05, "N": -1.71}}, "sites": {"on the Ta site": {"solution energy, eV": {"against pure Ta": {"r²SCAN": 1.45, "PBEsol": 2.4, "RPBE": 1.85, "optB86b-vdW": 2.22}}, "agreement": "r²SCAN, PBEsol, RPBE and optB86b-vdW put it from 1.45 to 2.40 eV, a spread of 66% of r²SCAN's value.", "in r²SCAN": {"guest's nearest atoms' distances, Å": {"N": [2.13, 2.13, 2.14, 2.14, 2.14, 2.14]}, "guest's Bader charge, e": 1.07, "guest's Bader volume, Å³": 8.5, "guest's moment, μB": 1.4, "relaxation volume, Å³": -2.1, "those distances in the perfect crystal, Å": {"N": [2.13, 2.13, 2.13, 2.13, 2.13, 2.13]}, "guest's distance from the site, Å": 0.0, "largest move of a host atom, Å": 0.16, "strain energy of the fixed cell, eV": 0.0, "atoms around the guest (x y z from it, Å)": "N -0.80 -1.50 1.29; N -1.70 0.05 -1.29; N -0.90 1.45 1.29; N 0.90 1.44 -1.29; N 0.80 -1.50 -1.29; N 1.70 0.06 1.29; Ta 0.00 -2.84 0.00; Ta -2.46 1.42 0.00; Ta 2.46 1.42 0.00; Ta -0.83 1.54 -2.60; Ta -0.92 -1.49 -2.60; Ta -1.75 -0.05 2.60; Ta 1.75 -0.05 -2.60; Ta 0.83 1.54 2.60; Ta 0.92 -1.49 2.60", "each Wyckoff site's energy over the lowest, with the quicker settings, eV": [["4d", 0.0], ["6g", 1.55]]}}, "on the N site": {"solution energy, eV": {"against pure N": {"r²SCAN": 3.12, "PBEsol": 3.21, "RPBE": 2.6, "optB86b-vdW": 3.13}}, "agreement": "r²SCAN, PBEsol, RPBE and optB86b-vdW put it from 2.60 to 3.21 eV, a spread of 20% of r²SCAN's value.", "in r²SCAN": {"guest's nearest atoms' distances, Å": {"N": [2.19, 2.2, 2.49, 2.49], "Ta": [2.51, 2.52, 2.53, 2.53]}, "guest's Bader charge, e": -0.19, "guest's Bader volume, Å³": 11.7, "guest's moment, μB": 0.0, "relaxation volume, Å³": 2.6, "those distances in the perfect crystal, Å": {"Ta": [2.13, 2.13, 2.18, 2.18, 2.19], "N": [2.68]}, "guest's distance from the site, Å": 1.36, "largest move of a host atom, Å": 0.15, "strain energy of the fixed cell, eV": 0.0, "atoms around the guest (x y z from it, Å)": "N -1.47 -1.52 0.59; N -1.47 1.53 0.59; N 0.31 -1.54 -1.93; N 0.31 1.55 -1.92; Ta 2.02 -1.39 -0.53; Ta 2.03 1.40 -0.53; Ta 0.26 -1.50 2.02; Ta 0.26 1.51 2.02; Ta -2.25 0.01 1.98; N -2.35 0.01 -1.91; Ta -0.54 -3.00 -0.65; Ta -0.54 3.00 -0.65; N 1.12 -2.97 0.64; N 1.12 2.98 0.64; N 2.83 0.00 -1.93; N 1.21 0.00 3.22; Ta 1.11 0.00 -3.26"}}, "added, as an interstitial": {"solution energy, eV": {"r²SCAN": 2.58, "PBEsol": 2.25, "RPBE": 2.6, "optB86b-vdW": 2.28}, "agreement": "r²SCAN, PBEsol, RPBE and optB86b-vdW put it from 2.25 to 2.60 eV, a spread of 14% of r²SCAN's value.", "in r²SCAN": {"form": "The guest lies off the sites, 1.81 Å from the nearest.", "guest's nearest atoms' distances, Å": {"N": [1.9, 1.96, 1.97]}, "guest's Bader charge, e": 0.49, "guest's Bader volume, Å³": 9.5, "guest's moment, μB": 0.0, "relaxation volume, Å³": 5.2, "atoms around the guest (x y z from it, Å)": "N 0.56 -1.01 -1.51; N 1.46 0.59 1.17; N -1.26 -0.98 1.16; Ta 2.30 -0.99 -0.14; Ta -0.32 -2.49 -0.14; N 0.54 2.09 -1.42; N -2.11 0.56 -1.42; N -1.22 2.08 1.12; Ta 0.51 -0.91 2.52; N 1.38 -2.42 1.15; Ta 2.28 2.05 -0.17; Ta -2.96 -0.97 -0.16; Ta 1.35 0.55 -2.80; Ta -1.18 -0.91 -2.79; Ta 0.50 2.01 2.49; Ta -2.03 0.55 2.49; N 3.07 0.54 -1.43; N -2.03 -2.40 -1.42", "strain energy of the fixed cell, eV": 0.01}}}, "notes_on_the_results": {"doubts": ["In r²SCAN this ideal crystal would gain by forming vacancies at any chemical potentials, so a real one probably differs from it, and nothing is given for an equilibrium."]}, "run_times": ["r²SCAN relaxation of the perfect supercell, in our DFT code (176 atoms): 78 s on 16 vCPUs (AMD EPYC).", "r²SCAN single points at the full cutoff, on the fine mesh with a search for lower electronic states, and on the coarse mesh, in our DFT code, 3 runs (176 atoms): 493 to 1,047 s each on 32 vCPUs (AMD EPYC, Intel Xeon).", "single points in PBEsol, RPBE, optB86b-vdW, in our DFT code, 3 runs (176 atoms): 136 to 1,370 s each on 8 vCPUs (AMD EPYC, Intel Xeon).", "relaxations of a reference crystal or molecule in each functional, in our DFT code, 8 runs (1 to 22 atoms): 5 to 45 s each on 8 vCPUs (AMD EPYC).", "a search for single sites' forms with the learned potential PET-MAD-S 1.6, which only proposes structures, 2 runs (176 atoms): 189 to 588 s each on 4 vCPUs (AMD EPYC).", "r²SCAN relaxations of one site, in our DFT code, 2 runs (176 atoms): 354 to 2,023 s each on 8 vCPUs (AMD EPYC).", "a search for forms and paths with the learned potential PET-MAD-S 1.6, which only proposes structures (177 atoms): 7,031 s on 8 vCPUs (AMD EPYC).", "a stretch of the search for the lowest path, which is many r²SCAN relaxations and elastic bands, in our DFT code, 18 runs (177 atoms): 5 to 4,873 s each on 16 vCPUs (AMD EPYC, Intel Xeon, Intel Xeon 6975P-C).", "a search for forms and paths with the learned potential PET-OMat-S 1.0, which only proposes structures (177 atoms): 6,535 s on 8 vCPUs (Intel Xeon).", "a stretch of the search for the lowest path, which is many r²SCAN relaxations and elastic bands, in our DFT code (177 atoms): 945 s on one H100.", "r²SCAN single points at the full cutoff, on the fine mesh with a search for lower electronic states, and on the coarse mesh, in our DFT code, 3 runs (177 atoms): 43 to 67 s each on one H100.", "single points in PBEsol, RPBE, optB86b-vdW, in our DFT code (177 atoms): 29 s on one H100.", "single points in HSE06, in our DFT code (177 atoms): 60 s on one H100."]}